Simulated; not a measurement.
{"formula": "Y4Mg7Si6", "space_group": "C2/m", "property": "Bader charges", "method": {"name": "r²SCAN, with Bader's analysis of the density", "program": "our DFT code", "known_error": "In our tests on over 100 crystals, our DFT code's and VASP's mean charges of an element differed by 0.01 e in the median, and by about 0.3 e at most, in perchlorates, where our DFT code's match a calculation with all the electrons."}, "notes": ["Sites are numbered by element in the order of the structure's list, and are given only where an element's atoms differ by 0.05 e or more.", "A Bader charge is not an oxidation state: in a salt it's usually smaller, and in an alloy it also counts how the atoms share the space.", "Our own script averages the atoms' charges, and gives any maximum of the density on a bond between two like atoms of a non-metal or metalloid to those atoms.", "Electrons between the atoms, as in an electride, count as an atom's unless the density has a maximum there."], "values": {"mean_charges_e": {"Y": 1.59, "Mg": 1.51, "Si": -2.82}, "charges_of_unlike_sites_e": {"Y1": 1.68, "Y2": 1.51, "Si1": -2.95, "Si2": -2.69, "Si3": -2.83}, "mean_basin_volumes_Å3": {"Y": 17.3, "Mg": 6.9, "Si": 40.8}}, "structure": {"cell": {"a": 16.231, "b": 4.318, "c": 12.197, "beta": 122.12}, "sites": [["Y", "4i", 0.1307, 0, 0.339], ["Y", "4i", 0.2329, 0, 0.1145], ["Mg", "2a", 0, 0, 0], ["Mg", "4i", 0.1907, 0, 0.6521], ["Mg", "4i", 0.4361, 0, 0.1016], ["Mg", "4i", 0.4585, 0, 0.3597], ["Si", "4i", 0.1133, 0, 0.8167], ["Si", "4i", 0.3512, 0, 0.4808], ["Si", "4i", 0.3785, 0, 0.846]], "relaxed_in": "r²SCAN", "starting_structure": "a guess, made by putting other elements into a known structure and scaling its cell"}, "ground_state": {"method": "r²SCAN", "program": "our DFT code", "energy_above_hull_meV_per_atom": 52, "magnetic_order": "none"}, "run_times": {"this_property": ["Our DFT code, r²SCAN single point with Bader charges (17 atoms, 288 k-points): 17 s on 16 vCPUs (AMD EPYC)."]}}